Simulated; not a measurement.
{"material": "amorphous Si₅₅Ta₄₅ oxide", "family": "silicate, aluminate and oxynitride glasses", "design": {"Al": 0, "Mg": 0, "Sr": 0, "La": 0, "Y": 0, "Sc": 0, "Ta": 45, "Ti": 0, "nitrogen": 0}, "nominal_atomic_percent": {"Si": 17.05, "Ta": 13.95, "O": 68.99}, "method": "One small cell of this glass, which a learned potential quenched from the melt. r²SCAN in the DFT code relaxed the atoms without spin, in a cell whose volume the potential had set, and HSE06 was run on the result. A gap lies between a cell's highest filled and lowest empty levels at Γ, so tail and defect states count. The formation energy is from the elements' crystals and O₂ and N₂ molecules, with no correction. The quench is many orders of magnitude faster than any real melt's, and the glass has no hydrogen or pores, so a deposited film may be denser or lighter. This composition may crystallise or unmix when it is really melted.", "check_against_measurements": "None of these values has been checked against measurements.", "atoms_in_the_cell": {"O": 58, "Si": 14, "Ta": 12}, "shows_crystalline_order": false, "formation_energy_ev_per_atom": -2.924, "r2scan_gap_ev": 4.177, "hse06_gap_ev": 5.277, "relaxation": {"converged": true, "steps": 10, "energy_change_ev": -0.267, "largest_force_left_ev_per_angstrom": 0.029}, "structure_from_the_learned_potential": {"cubic_cell_side_angstrom": 11.003, "positions_angstrom": {"O": [[1.955, 7.493, 9.145], [8.209, 8.117, 4.866], [1.57, 6.774, 5.394], [5.172, 0.047, 7.09], [0.067, 2.944, 7.397], [3.554, 5.537, 7.6], [0.674, 5.645, 7.651], [9.222, 0.643, 3.626], [4.36, 4.588, 2.13], [2.344, 0.574, 7.913], [9.675, 4.445, 8.837], [8.245, 4.332, 6.222], [2.284, 8.843, 3.592], [1.32, 6.423, 2.355], [9.437, 10.836, 1.081], [4.369, 1.939, 2.527], [6.635, 8.988, 6.695], [9.806, 8.231, 1.686], [9.613, 6.574, 6.521], [8.086, 6.077, 1.636], [8.679, 1.971, 9.361], [7.004, 0.165, 5.153], [1.523, 3.633, 0.961], [10.253, 6.901, 3.942], [10.988, 1.74, 1.951], [2.728, 6.178, 0.241], [5.78, 4.088, 7.035], [2.253, 4.421, 3.628], [4.853, 10.169, 2.386], [7.818, 7.995, 10.835], [4.114, 0.399, 4.552], [6.002, 5.983, 0.029], [0.266, 10.241, 2.834], [6.47, 6.377, 5.879], [0.665, 1.796, 10.353], [2.494, 3.116, 8.712], [3.778, 2.484, 6.544], [9.864, 3.437, 0.241], [6.221, 4.186, 4.392], [7.558, 4.213, 9.976], [7.325, 10.068, 2.853], [10.84, 8.683, 10.21], [6.927, 1.779, 3.105], [4.968, 3.86, 9.744], [10.982, 4.33, 5.363], [6.397, 3.525, 1.067], [1.875, 10.817, 5.556], [10.686, 8.841, 5.625], [6.116, 7.929, 1.791], [7.833, 0.321, 7.504], [10.452, 4.717, 2.769], [1.822, 8.911, 0.996], [10.506, 0.471, 8.211], [5.701, 8.432, 4.292], [8.601, 10.312, 9.653], [10.823, 6.205, 0.211], [2.557, 0.147, 2.278], [2.625, 8.541, 6.801]], "Si": [[10.221, 0.389, 2.384], [9.657, 7.604, 5.303], [8.951, 0.529, 8.657], [7.62, 0.44, 3.694], [6.713, 7.92, 5.466], [6.99, 6.997, 0.81], [6.003, 9.134, 2.844], [3.993, 0.426, 2.944], [6.69, 10.627, 6.632], [0.239, 2.661, 0.66], [6.705, 4.742, 5.878], [6.166, 4.396, 10.714], [1.735, 9.768, 2.357], [8.96, 3.471, 9.882]], "Ta": [[5.711, 3.247, 2.782], [1.271, 7.445, 10.902], [2.578, 4.98, 1.73], [4.126, 3.788, 8.015], [9.947, 6.323, 1.909], [1.55, 9.017, 5.334], [0.769, 5.436, 4.116], [9.291, 9.227, 0.051], [0.984, 1.775, 8.483], [3.532, 0.662, 6.361], [2.119, 6.718, 7.419], [10.011, 4.681, 7.0]]}}, "structure_relaxed_by_dft": {"cubic_cell_side_angstrom": 11.003, "positions_angstrom": {"O": [[1.936, 7.535, 9.127], [8.25, 8.096, 4.782], [1.547, 6.71, 5.421], [5.187, 10.967, 7.034], [0.017, 2.936, 7.423], [3.534, 5.568, 7.585], [0.658, 5.621, 7.67], [9.223, 0.658, 3.593], [4.384, 4.64, 2.228], [2.355, 0.633, 7.883], [9.614, 4.497, 8.827], [8.218, 4.305, 6.27], [2.316, 8.846, 3.59], [1.48, 6.379, 2.467], [9.529, 10.842, 1.06], [4.352, 1.967, 2.417], [6.751, 8.949, 6.702], [9.789, 8.219, 1.697], [9.614, 6.539, 6.439], [8.042, 6.086, 1.642], [8.718, 1.981, 9.331], [7.038, 0.091, 5.12], [1.506, 3.662, 0.937], [10.321, 6.887, 3.895], [0.008, 1.764, 1.957], [2.705, 6.163, 0.249], [5.734, 4.178, 7.064], [2.192, 4.247, 3.601], [4.848, 10.202, 2.463], [7.784, 8.004, 10.86], [4.059, 0.587, 4.531], [5.969, 5.995, 0.042], [0.298, 10.248, 2.876], [6.517, 6.374, 5.827], [0.656, 1.817, 10.352], [2.452, 3.158, 8.655], [3.867, 2.464, 6.627], [9.837, 3.442, 0.237], [6.226, 4.144, 4.414], [7.52, 4.187, 9.979], [7.344, 10.064, 2.781], [10.791, 8.643, 10.23], [6.875, 1.748, 3.132], [4.923, 3.885, 9.808], [10.929, 4.271, 5.362], [6.422, 3.563, 1.103], [1.894, 10.809, 5.555], [10.687, 8.833, 5.625], [6.057, 7.927, 1.814], [7.825, 0.339, 7.495], [10.485, 4.737, 2.768], [1.83, 8.903, 0.992], [10.499, 0.447, 8.21], [5.744, 8.479, 4.319], [8.596, 10.331, 9.672], [10.888, 6.223, 0.296], [2.555, 0.153, 2.235], [2.602, 8.523, 6.759]], "Si": [[10.262, 0.396, 2.381], [9.703, 7.589, 5.234], [8.941, 0.521, 8.656], [7.628, 0.415, 3.658], [6.782, 7.916, 5.443], [6.946, 7.021, 0.821], [6.002, 9.151, 2.858], [3.971, 0.477, 2.924], [6.73, 10.579, 6.614], [0.228, 2.691, 0.656], [6.689, 4.736, 5.889], [6.151, 4.413, 10.738], [1.756, 9.76, 2.359], [8.945, 3.479, 9.872]], "Ta": [[5.698, 3.247, 2.788], [1.303, 7.448, 10.886], [2.588, 4.964, 1.755], [4.094, 3.826, 8.075], [9.893, 6.336, 1.933], [1.541, 9.034, 5.312], [0.798, 5.339, 4.13], [9.271, 9.227, 0.064], [0.932, 1.756, 8.48], [3.564, 0.667, 6.383], [2.073, 6.706, 7.403], [9.989, 4.682, 6.985]]}}, "run_times": ["a learned potential's quench at 7 K/ps in LAMMPS, 4 melts to a run, 4 runs (400 to 403 atoms): 2,784 to 4,342 s each on 4 vCPUs (AMD EPYC).", "a learned potential's quench of 6 small cells in LAMMPS (84 atoms): 162 s on 4 vCPUs (AMD EPYC).", "r²SCAN relaxation, 6 runs (77 to 84 atoms): 29 to 76 s each on 16 vCPUs (AMD EPYC, Intel Xeon).", "r²SCAN single point, 6 runs (77 to 84 atoms): 5 to 13 s each on 16 vCPUs (AMD EPYC).", "HSE06 single point, 6 runs (77 to 84 atoms): 12 to 18 s each on 16 vCPUs (AMD EPYC)."]}